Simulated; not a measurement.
{"title": "Diffusion of Ar through TiAl₃, as an interstitial", "series": ["Ar in intermetallic compounds, between the sites", "Light impurities in TiAl₃, between the sites"], "method": "Plane-wave PAW DFT in VASP 6.6.1, in a neutral periodic cell of the ideal crystal, of fixed size, with no spin–orbit coupling. The supercells have no spin, though PBEsol tested the guest's main structures for a moment. The learned potentials PET-MAD-S 1.6 and PET-OMat-S 1.0 proposed structures and shaped the optimiser's steps, and give none of the values. r²SCAN relaxed them with quicker settings: a coarse 2×2×2 k-mesh, a smearing of 0.2 eV, a cutoff of 400 eV, and softer PAW datasets, some with fewer semicore shells. Those also gave the guest's force constants, by central differences with the host held still. Its final energies are single points at 500 eV, with the recommended or harder datasets, on a 5×5×4 mesh in the coarse mesh's density (Harris's energy), extrapolated from a smearing of 0.1 eV to none. For those each structure was given any symmetry that it had within 0.1 Å, and stretched to those datasets' lattice, which was relaxed at 800 eV. r²SCAN+rVV10, PBEsol and RPBE gave single points at those structures on the coarse mesh, stretched to each one's own lattice (for r²SCAN+rVV10 only to first order, by the pressure), and take r²SCAN's correction for the mesh and its force constants. Each relaxed its own gases and elements.", "search": "Between them the potentials found 27 forms and tried 153 paths. r²SCAN's runs on those that could matter numbered 40 for single points, 3 for relaxations and 17 for searches for saddles. Each new saddle that converged was followed down to its ends. Twenty random cases were searched again, harder and from another seed but with the same potentials. They gave no path that was over 0.02 eV (1%) lower. The guest may push out a host atom that stays near, but the crystal has no other defect. In a real film, grain boundaries are often much faster than the lattice.", "definitions": "A migration barrier is the highest saddle of the lowest path found on which the guest can travel without end in those directions, over its lowest form. Directions are on the conventional cell's three axes. The diffusivity is a lone interstitial's, from harmonic transition-state theory for each hop found, summed over the crystal's network of them. It counts only the guest's own vibrations, and leaves out the host's, tunnelling, recrossing, expansion, melting and changes of phase. The theory fails where a barrier is under a few kT, and an error of 0.1 eV is 0.75 decades at 400 °C. The activation energy and D₀ are those of the tangent to ln D against 1/kT. The permeability is the interstitials' steady flux times a film's thickness, with 1 bar of each named gas on one side and no guest on the other. It assumes a dilute solution, surfaces in equilibrium with the gases, and that no compound of the guest forms, so under a reactive gas it's only a coefficient, to be scaled down to the guest's real activity. A relaxation volume is the defect's swelling of the crystal at a fixed shape: the rise in the cell's pressure times its volume, over the bulk modulus for an even scaling of the perfect crystal. A free crystal's can differ much where the crystal is anisotropic or its atoms shift under pressure, and a small one even in sign. The strain energy is roughly what the even swelling would release, and hasn't been taken off.", "known_errors": "We found no sound measurement for this sort of guest and host, so these values are unchecked. In tests, a still finer mesh moved barriers by up to 0.04 eV (3%) in eight cases, harder datasets at 600 eV by up to 0.01 eV (1%) in six, and a self-consistent density by as much in five. The fine mesh's own correction can be 0.2 eV (about 10%), so the path that the coarse one chose may not be quite the lowest. The cell's size wasn't tested. Relaxation volumes come from the coarse mesh, and were up to 12% off for five interstitials, and probably about 20% for copper's vacancy, though one doubtful test gave 50%. A hop that seemed to lie well under the highest had only one single point, which can miss its top.", "doubts": ["Some of these results are doubtful; see the notes after them."], "host": {"name": "TiAl₃", "structure": "TiAl₃ type", "space_group": "I4/mmm (139)", "r²SCAN lattice constants, Å": [3.824, 3.824, 8.559], "r²SCAN bulk modulus, under a uniform stretch with no relaxation, GPa": 115, "supercell": "108 sites, about 11 Å or more from their images", "formation energy, eV per atom": {"r²SCAN": -0.44, "r²SCAN+rVV10": -0.44, "PBEsol": -0.4, "RPBE": -0.39}, "r²SCAN mean Bader charges, e": {"Ti": 0.91, "Al": -0.31}}, "traps": "In r²SCAN, the Al vacancy binds this guest by 4.65 eV. In r²SCAN, the Ti vacancy binds this guest by 3.38 eV. With vacancies in equilibrium, r²SCAN has at most about 10^-15 of the guests as interstitials at 400 °C. So a measured diffusivity would be that much lower, unless the guest moves faster with vacancies, which wasn't calculated. Such traps lower the effective diffusivity, but not the steady permeation by interstitials.", "values": {"migration barrier within the (0 0 1) plane, eV": {"static": {"r²SCAN": 1.4, "r²SCAN+rVV10": 1.39, "PBEsol": 1.05, "RPBE": 1.3}, "with zero-point energies": {"r²SCAN": 1.4, "r²SCAN+rVV10": 1.39, "PBEsol": 1.06, "RPBE": 1.3}}, "migration barrier in all three dimensions, eV": {"static": {"r²SCAN": 1.91, "r²SCAN+rVV10": 1.88, "PBEsol": 1.37, "RPBE": 1.74}, "with zero-point energies": {"r²SCAN": 1.91, "r²SCAN+rVV10": 1.89, "PBEsol": 1.38, "RPBE": 1.75}}, "agreement": "r²SCAN, r²SCAN+rVV10, PBEsol and RPBE put the lowest static barrier from 1.05 to 1.40 eV, a spread of 25% of r²SCAN's value.", "diffusivity in the fastest direction": {"direction, in r²SCAN at 400 °C": "within the (0 0 1) plane", "log₁₀ D, with D in m²/s": {"100 °C": {"r²SCAN": -25.7, "r²SCAN+rVV10": -25.6, "PBEsol": -21.6, "RPBE": -24.4}, "400 °C": {"r²SCAN": -17.3, "r²SCAN+rVV10": -17.2, "PBEsol": -15.0, "RPBE": -16.6}, "800 °C": {"r²SCAN": -13.4, "r²SCAN+rVV10": -13.3, "PBEsol": -12.0, "RPBE": -12.9}}, "activation energy at 400 °C, eV": {"r²SCAN": 1.4, "r²SCAN+rVV10": 1.39, "PBEsol": 1.09, "RPBE": 1.3}, "log₁₀ D₀ at 400 °C, with D₀ in m²/s": {"r²SCAN": -6.8, "r²SCAN+rVV10": -6.8, "PBEsol": -6.9, "RPBE": -6.8}}, "diffusivity in the slowest direction": {"direction, in r²SCAN at 400 °C": "along [0 0 1]", "log₁₀ D, with D in m²/s": {"100 °C": {"r²SCAN": -32.7, "r²SCAN+rVV10": -32.4, "PBEsol": -25.5, "RPBE": -30.4}, "400 °C": {"r²SCAN": -21.2, "r²SCAN+rVV10": -21.0, "PBEsol": -17.2, "RPBE": -20.0}, "800 °C": {"r²SCAN": -15.9, "r²SCAN+rVV10": -15.8, "PBEsol": -13.4, "RPBE": -15.1}}, "activation energy at 400 °C, eV": {"r²SCAN": 1.91, "r²SCAN+rVV10": 1.88, "PBEsol": 1.37, "RPBE": 1.74}, "log₁₀ D₀ at 400 °C, with D₀ in m²/s": {"r²SCAN": -6.9, "r²SCAN+rVV10": -7.0, "PBEsol": -7.0, "RPBE": -7.0}}, "log₁₀ of the permeability in the fastest direction, in atoms m⁻¹ s⁻¹": {"under Ar": {"100 °C": {"r²SCAN": -116.9, "r²SCAN+rVV10": -115.3, "PBEsol": -108.4, "RPBE": -114.9}, "400 °C": {"r²SCAN": -57.8, "r²SCAN+rVV10": -56.9, "PBEsol": -53.1, "RPBE": -56.7}, "800 °C": {"r²SCAN": -30.3, "r²SCAN+rVV10": -29.8, "PBEsol": -27.4, "RPBE": -29.6}}}}, "the lowest form, in r²SCAN": {"form": "The guest is on a site of Al, 0.02 Å from its centre. Site with no atom of its own within 0.7 Å: Al (3.8 Å from the guest). An atom of Al (4.0 Å from the guest) lies off the sites, or shares one. An atom of Al (4.0 Å from the guest) lies off the sites, or shares one.", "guest's nearest atoms' distances, Å": {"Ti": [2.73, 2.73, 2.75, 2.75], "Al": [2.96, 2.96, 3.01, 3.01, 3.02, 3.02, 3.02, 3.02]}, "guest's Bader charge, e": -0.32, "guest's Bader volume, Å³": 16.8, "quanta of the guest's vibrations, meV": [16, 17, 26], "relaxation volume, Å³": 30.9, "strain energy of the fixed cell, eV": 0.2, "atoms around the guest (x y z from it, Å)": "Ti 2.01 -1.86 0.00; Ti 2.01 1.86 0.00; Ti -1.95 -1.93 0.00; Ti -1.95 1.93 0.00; Al 1.73 0.00 2.40; Al 1.73 0.00 -2.40; Al -2.01 0.00 2.24; Al -2.01 0.00 -2.24; Al -0.05 2.00 2.26; Al -0.05 -2.00 2.26; Al -0.05 -2.00 -2.26; Al -0.05 2.00 -2.26"}, "the highest saddle for travel within the (0 0 1) plane, in r²SCAN": {"on a hop in which": "the guest moves 2.26 Å, an atom of Al moves 1.87 Å, an atom of Al moves 1.87 Å, an atom of Al moves 1.04 Å and an atom of Al moves 1.04 Å", "form": "The guest lies 1.35 Å from the nearest site, which is one of Al. Sites with no atom of their own within 0.7 Å: Al (1.4 Å from the guest), Al (1.4 Å from the guest). An atom of Al (2.3 Å from the guest) lies off the sites, or shares one. An atom of Al (2.3 Å from the guest) lies off the sites, or shares one.", "guest's nearest atoms' distances, Å": {"Al": [2.27, 2.27, 2.83, 2.83], "Ti": [2.53, 2.53]}, "guest's Bader charge, e": -0.56, "guest's Bader volume, Å³": 16.2, "quanta of the guest's vibrations, meV": [20, 23, 36], "relaxation volume, Å³": 31.2, "strain energy of the fixed cell, eV": 0.21, "atoms around the guest (x y z from it, Å)": "Al -1.22 -1.90 -0.24; Al 1.22 1.90 0.24; Ti -0.91 0.99 2.14; Ti 0.91 -0.99 -2.14; Al 1.02 -1.01 2.44; Al -1.02 1.01 -2.44; Al 2.91 -0.93 0.04; Al -2.91 0.93 -0.04; Al 1.09 -2.97 0.04; Al -1.09 2.97 -0.04"}, "the highest saddle for travel in all three dimensions, in r²SCAN": {"on a hop in which": "the guest moves 1.31 Å and an atom of Al moves 1.12 Å", "form": "The guest lies 1.22 Å from the nearest site, which is one of Al. Site with no atom of its own within 0.7 Å: Al (1.2 Å from the guest). An atom of Al (2.2 Å from the guest) lies off the sites, or shares one.", "guest's nearest atoms' distances, Å": {"Al": [2.17, 2.38, 2.82], "Ti": [2.33, 2.33]}, "guest's Bader charge, e": -0.64, "guest's Bader volume, Å³": 15.7, "quanta of the guest's vibrations across the path, meV": [34, 40], "relaxation volume, Å³": 30.6, "strain energy of the fixed cell, eV": 0.2, "atoms around the guest (x y z from it, Å)": "Al 0.00 -2.06 -0.70; Ti 2.12 0.88 -0.42; Ti -2.12 0.88 -0.42; Al 0.00 0.87 2.21; Al 0.00 2.78 -0.47; Al 0.00 0.85 -2.70; Al -2.00 -1.19 1.82; Al 2.00 -1.19 1.82; Al 1.91 -1.18 -2.52; Al -1.91 -1.18 -2.52"}, "path": {"about": "These hops can be repeated without end, with any steps between forms that differ by under 0.35 Å, which are taken to have no barrier and aren't listed. Energies here are r²SCAN's with the quicker settings, which can be 0.1 eV or more off, over form A, which is the lowest. A form with no energy wasn't fully relaxed in DFT, and its shape may be a learned potential's. A is in none of these hops, so the barrier includes their forms' height over it, and reaching them from A may cost more.", "forms": {"A": {"energy, eV": 0.0, "form": "The guest is on a site of Al, 0.02 Å from its centre. Site with no atom of its own within 0.7 Å: Al (3.8 Å from the guest). An atom of Al (4.0 Å from the guest) lies off the sites, or shares one. An atom of Al (4.0 Å from the guest) lies off the sites, or shares one.", "guest's nearest atoms' distances, Å": {"Ti": [2.73, 2.73, 2.75, 2.75], "Al": [2.96, 2.96, 3.01, 3.01, 3.02, 3.02, 3.02, 3.02]}}, "B": {"energy, eV": 0.68, "form": "The guest is on a site of Al, 0.62 Å from its centre. Site with no atom of its own within 0.7 Å: Al (3.5 Å from the guest). An atom of Al (2.6 Å from the guest) lies off the sites, or shares one. An atom of Al (4.3 Å from the guest) lies off the sites, or shares one.", "guest's nearest atoms' distances, Å": {"Ti": [2.38, 2.97], "Al": [2.63, 2.69, 2.69, 2.9, 2.9, 3.04]}}}, "hops": [{"from": "B", "to": "B", "in which": "the guest moves 2.26 Å, an atom of Al moves 1.87 Å, an atom of Al moves 1.87 Å, an atom of Al moves 1.04 Å and an atom of Al moves 1.04 Å", "top, eV": 1.46}]}, "notes_on_the_results": {"doubts": ["In the lowest interstitial at least one of the host's atoms has left its own site, which may take a high barrier. The values assume that such an atom stays near, though it may go off altogether and leave the guest with a vacancy. By the quicker settings, the guest in the undisturbed crystal lies about 1.5 eV higher, and would have a higher solution energy, a stronger binding to vacancies and perhaps a lower barrier, by up to that much.", "At a limiting saddle it's mostly the host's atoms that move, so its prefactor assumes a quantum of 20 meV for them."]}, "run_times": ["a perfect crystal, relaxed in r²SCAN in VASP, 4 runs (1 to 4 atoms): 50 to 917 s each on 32 vCPUs (AMD EPYC, Intel Xeon).", "a perfect crystal, relaxed in PBEsol in VASP, 3 runs (1 to 4 atoms): 27 to 326 s each on 32 vCPUs (AMD EPYC).", "a perfect crystal, relaxed in RPBE in VASP, 3 runs (1 to 4 atoms): 27 to 406 s each on 32 vCPUs (AMD EPYC).", "a perfect crystal, relaxed in r²SCAN+rVV10 in VASP, 3 runs (1 to 4 atoms): 52 to 873 s each on 32 vCPUs (AMD EPYC).", "a reference gas, relaxed in r²SCAN in VASP, with its vibrations (1 atoms): 55 s on 16 vCPUs (AMD EPYC).", "a reference gas, relaxed in PBEsol in VASP, with its vibrations (1 atoms): 25 s on 16 vCPUs (Intel Xeon).", "a reference gas, relaxed in RPBE in VASP, with its vibrations (1 atoms): 31 s on 16 vCPUs (AMD EPYC).", "a reference gas, relaxed in r²SCAN+rVV10 in VASP, with its vibrations (1 atoms): 80 s on 16 vCPUs (Intel Xeon).", "single points in r²SCAN and r²SCAN+rVV10 in VASP, with Bader charges by critic2, and r²SCAN's levels on the fine mesh, 6 runs (108 to 109 atoms): 2,995 to 5,397 s each on 32 vCPUs (AMD EPYC, Intel Xeon).", "a PBEsol single point in VASP, on the coarse mesh, 6 runs (108 to 109 atoms): 445 to 901 s each on 16 vCPUs (AMD EPYC, Intel Xeon).", "a RPBE single point in VASP, on the coarse mesh, 6 runs (108 to 109 atoms): 785 to 1,194 s each on 16 vCPUs (AMD EPYC, Intel Xeon).", "a search for forms and paths with the learned potential PET-MAD-S 1.6, which only proposes structures (109 atoms): 1,071 s on 8 vCPUs (Intel Xeon).", "a search for forms and paths with the learned potential PET-OMat-S 1.0, which only proposes structures (109 atoms): 728 s on 8 vCPUs (AMD EPYC).", "the choice of the next runs, with any further paths from the learned potential PET-MAD-S 1.6, 18 runs: 2 to 4 s each on 4 vCPUs (AMD EPYC, Intel Xeon).", "a r²SCAN single point in VASP, to screen a proposed structure, 40 runs (109 atoms): 340 to 1,195 s each on 16 vCPUs (AMD EPYC, Intel Xeon).", "a r²SCAN relaxation in VASP, with the guest's force constants, 3 runs (109 atoms): 1,756 to 4,051 s each on 32 vCPUs (AMD EPYC, Intel Xeon).", "a r²SCAN search for a saddle in VASP, with the guest's force constants and a descent to its ends, 12 runs (109 atoms): 1,763 to 6,089 s each on 32 vCPUs (AMD EPYC, Intel Xeon).", "a r²SCAN search for a saddle in VASP, from an elastic band, with the guest's force constants and a descent to its ends, 5 runs (109 atoms): 4,775 to 8,685 s each on 32 vCPUs (AMD EPYC, Intel Xeon).", "PBEsol single points in VASP, with and without spin, 2 runs (109 atoms): 1,090 to 1,247 s each on 16 vCPUs (AMD EPYC, Intel Xeon)."]}